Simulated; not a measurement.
{"material": "P4/nmm CaHBr(001) on Pnma GeS(001)", "family": "junctions of semiconductors and insulators", "design": {"substrate": "GeS", "film": "CaHBr", "fit": 1}, "method": "One abrupt interface between two stoichiometric slabs in vacuum, at 0 K, with the film strained to the substrate. Indices are on the axes of each space group's standard setting. Each crystal was relaxed beforehand in r²SCAN+rVV10 in VASP. The learned potential PET-MAD ranked its faces and endings, and with D3 chose the arrangement, and but for magnetic metals and some other magnets set the film's thinning and inner displacements and each slab's far face, which DFT holds as they are. r²SCAN+rVV10 in our DFT code (PAW, 480 eV, dipole correction) relaxed up to 6 Å on each side of the interface, and the same atoms of each slab alone, for up to three pairs of endings. The values are those of the pair with the highest work of separation less the cost of its two cuts, which is the potential's less what the bare slabs gain in DFT. Band edges are those of the unstrained bulk crystals in HSE06, plus any spin–orbit shift from r²SCAN in VASP, lined up by the atoms' potentials in each slab's middle, and followed to the interface along any field there.", "check_against_measurements": {"summary": "The valence offsets were compared with published measurements on 103 pairs, whatever face was measured, and the conduction offsets on 40, many of them derived from measured gaps. They were 0.91 and 0.93 eV off (root mean square). Half of the valence offsets were within 0.38 eV, but 19 missed by over 1 eV, and the worst by 3.9 eV. Sorted afterwards, those with a face that is said to be made neutral by a partly filled plane, or with a warning of a field, did no better than predicting no change, and those with a gap of over 6 eV were about 1.2 eV off. The work and the dipole are unchecked. About a fifth of the library was added after this comparison: most of its magnets, ordered alloys and semimetals, every crystal of over 24 atoms, and those with Pr, Nd or a noble gas.", "properties": {"valence offset": {"bar": "missed, with a mean error in a change of 0.92 eV, against a bar of 0.35 and 1.76 for predicting no change", "least_change_taken_as_resolved": "0.95 eV"}, "conduction offset": {"bar": "missed, with a mean error in a change of 0.70 eV, against a bar of 0.35 and 1.42 for predicting no change", "least_change_taken_as_resolved": "0.95 eV"}}}, "warnings": ["Nothing tests how far the two crystals would react in time, or whether this interface could be grown. Other faces, endings or oxygen contents can give very different values."], "substrate": {"formula": "GeS", "space_group": "Pnma", "lattice_lengths_A": [10.519, 3.602, 4.409], "face": "(001)", "cells_in_the_ending": 1, "outer_planes_before_relaxing": "Ge, S₂ at 1.6 Å, Ge at 2.2 Å", "on_the_relaxed_bare_face": "each element's outermost atom lies at a depth of 0.0 Å for Ge and 1.2 Å for S", "hse06_gap_eV": 1.69, "r2scan_rvv10_gap_without_spin_orbit_coupling_eV": 1.3, "spin_orbit_coupling_included": true, "bare_ionisation_energy_eV": 5.11, "bare_electron_affinity_eV": 3.42}, "film": {"formula": "CaHBr", "space_group": "P4/nmm", "lattice_lengths_A": [3.84, 3.84, 7.88], "face": "(001)", "cells_in_the_ending": 1, "outer_planes_before_relaxing": "Br, Ca at 1.3 Å, H₂ at 2.6 Å", "on_the_relaxed_bare_face": "each element's outermost atom lies at a depth of 0.0 Å for Br, 1.4 Å for Ca and 2.7 Å for H", "note": "The lattice lengths are the unstrained crystal's, and the bare levels the strained film's.", "hse06_gap_eV": 5.15, "r2scan_rvv10_gap_without_spin_orbit_coupling_eV": 4.43, "spin_orbit_coupling_included": true, "bare_ionisation_energy_eV": 7.4, "bare_electron_affinity_eV": 2.24}, "fit": "8 cells of CaHBr(001) on 3 of GeS(001), with [1-10] along [100], in 113.7 Å² and 264 atoms; the film is strained by −0.5% and −3.2% in the plane and +2.7% along its normal", "values": {"valence_offset_eV": -2.31, "conduction_offset_eV": 1.15, "work_of_separation_J_per_m2": 0.12, "shortest_distance_across_A": 3.55, "interface_dipole_eV": -0.03, "alignment": "straddling (type I), with the lower conduction edge in GeS and the higher valence edge in GeS"}, "standard_errors": {}, "definitions": {"valence_offset_eV": "The film's valence edge less the substrate's.", "conduction_offset_eV": "The film's conduction edge less the substrate's.", "work_of_separation_J_per_m2": "The energy to part the interface into two relaxed slabs, with the film still strained.", "shortest_distance_across_A": "The shortest distance between an atom of the substrate and one of the film.", "interface_dipole_eV": "How far joining raises the film's levels against the substrate's, from where a common vacuum level puts them."}, "search": ["the learned potential PET-MAD, with D3's dispersion, relaxed 32 placings, and has a work of separation of 0.13 J/m² for this one", "GeS ends, before relaxing and in one cell of its face, in Ge, S₂ at 1.6 Å, Ge at 2.2 Å", "CaHBr ends, before relaxing and in one cell of its face, in Br, Ca at 1.3 Å, H₂ at 2.6 Å"], "other_endings": [], "bonding": "shortest distance across 3.55 Å (Br–Ge, the film's atom first); contacts within 1.17 times their covalent radii and 0.7 Å of both atoms' shortest: none", "structure": {"cell_A": [[0.0, 10.519, 0.0], [-10.806, 0.0, 0.0], [0.0, 0.0, 60.48]], "symbols": "Ge S S Ge Ge S S Ge Ge S S Ge Ge S S Ge Ge S S Ge Ge S S Ge Ge S S Ge Ge S S Ge Ge S S Ge Ge S S Ge Ge S S Ge Ge S S Ge Ge S S Ge Ge S S Ge Ge S S Ge Ge S S Ge Ge S S Ge Ge S S Ge Ge S S Ge Ge S S Ge Ge S S Ge Ge S S Ge Ge S S Ge Ge S S Ge Ge S S Ge Ge S S Ge Ge S S Ge Ge S S Ge Ge S S Ge Ge S S Ge Br Ca H H Ca Br Br Ca H H Ca Br Br Ca H H Ca Br Br Ca H H Ca Br Br Ca H H Ca Br Br Ca H H Ca Br Br Ca H H Ca Br Br Ca H H Ca Br Br Ca H H Ca Br Br Ca H H Ca Br Br Ca H H Ca Br Br Ca H H Ca Br Br Ca H H Ca Br Br Ca H H Ca Br Br Ca H H Ca Br Br Ca H H Ca Br Br Ca H H Ca Br Br Ca H H Ca Br Br Ca H H Ca Br Br Ca H H Ca Br Br Ca H H Ca Br Br Ca H H Ca Br Br Ca H H Ca Br Br Ca H H Ca Br", "substrate_atoms": 120, "positions_from_the_learned_potential_A": [[-4.5, 0.47, 6.69], [-6.3, 1.48, 7.96], [-4.5, 8.92, 7.98], [-6.31, 3.92, 8.45], [-6.3, 9.25, 9.57], [-4.5, 3.63, 10.03], [-6.3, 6.89, 10.16], [-4.5, 1.26, 10.76], [-4.5, 6.58, 11.75], [-6.3, 1.61, 12.35], [-4.5, 8.92, 12.46], [-6.3, 3.96, 13.0], [-6.3, 9.22, 14.05], [-4.5, 3.66, 14.6], [-6.3, 6.85, 14.66], [-4.5, 1.3, 15.21], [-4.5, 6.56, 16.26], [-6.3, 1.59, 16.8], [-4.5, 8.92, 16.87], [-6.3, 3.96, 17.41], [-6.3, 9.22, 18.46], [-4.5, 3.66, 19.01], [-6.3, 6.85, 19.07], [-4.5, 1.3, 19.62], [-4.5, 6.56, 20.67], [-6.3, 1.59, 21.21], [-4.5, 8.92, 21.27], [-6.3, 3.96, 21.82], [-6.3, 9.22, 22.87], [-4.5, 3.65, 23.42], [-6.3, 6.87, 23.53], [-4.5, 1.3, 24.13], [-4.49, 6.52, 25.11], [-6.3, 1.6, 25.73], [-4.48, 8.89, 25.85], [-6.31, 3.97, 26.29], [-6.3, 9.17, 27.42], [-4.5, 3.66, 27.88], [-6.3, 6.74, 27.79], [-4.54, 5.75, 29.12], [-0.89, 0.47, 6.69], [-2.69, 1.48, 7.96], [-0.9, 8.92, 7.98], [-2.7, 3.92, 8.45], [-2.7, 9.25, 9.57], [-0.9, 3.63, 10.03], [-2.7, 6.89, 10.16], [-0.89, 1.26, 10.76], [-0.9, 6.58, 11.75], [-2.69, 1.61, 12.35], [-0.9, 8.92, 12.46], [-2.7, 3.96, 13.0], [-2.7, 9.22, 14.05], [-0.9, 3.66, 14.6], [-2.7, 6.85, 14.66], [-0.9, 1.3, 15.21], [-0.9, 6.56, 16.26], [-2.7, 1.59, 16.8], [-0.9, 8.92, 16.87], [-2.7, 3.96, 17.41], [-2.7, 9.22, 18.46], [-0.9, 3.66, 19.01], [-2.7, 6.85, 19.07], [-0.9, 1.3, 19.62], [-0.9, 6.56, 20.67], [-2.7, 1.59, 21.21], [-0.9, 8.92, 21.27], [-2.7, 3.96, 21.82], [-2.7, 9.22, 22.87], [-0.9, 3.66, 23.42], [-2.69, 6.87, 23.51], [-0.9, 1.31, 24.13], [-0.9, 6.52, 25.11], [-2.71, 1.61, 25.72], [-0.91, 8.89, 25.85], [-2.71, 3.98, 26.28], [-2.69, 9.15, 27.45], [-0.9, 3.62, 27.85], [-2.69, 6.71, 27.91], [-0.89, 5.67, 29.14], [-8.1, 0.47, 6.69], [-9.9, 1.48, 7.96], [-8.1, 8.92, 7.98], [-9.91, 3.92, 8.45], [-9.9, 9.25, 9.57], [-8.11, 3.63, 10.03], [-9.9, 6.89, 10.16], [-8.1, 1.26, 10.76], [-8.1, 6.58, 11.75], [-9.9, 1.61, 12.35], [-8.1, 8.92, 12.46], [-9.91, 3.96, 13.0], [-9.91, 9.22, 14.05], [-8.1, 3.66, 14.6], [-9.91, 6.85, 14.66], [-8.1, 1.3, 15.21], [-8.1, 6.56, 16.26], [-9.91, 1.59, 16.8], [-8.1, 8.92, 16.87], [-9.91, 3.96, 17.41], [-9.91, 9.22, 18.46], [-8.1, 3.66, 19.01], [-9.91, 6.85, 19.07], [-8.1, 1.3, 19.62], [-8.1, 6.56, 20.67], [-9.91, 1.59, 21.21], [-8.1, 8.92, 21.27], [-9.91, 3.96, 21.82], [-9.91, 9.22, 22.87], [-8.11, 3.66, 23.42], [-9.91, 6.87, 23.52], [-8.1, 1.31, 24.12], [-8.1, 6.52, 25.11], [-9.89, 1.61, 25.72], [-8.12, 8.9, 25.84], [-9.9, 3.98, 26.29], [-9.91, 9.16, 27.44], [-8.1, 3.69, 27.91], [-9.93, 6.73, 27.87], [-8.08, 5.81, 29.12], [-0.57, 9.88, 53.79], [-0.57, 1.99, 52.39], [-1.92, 0.68, 51.09], [-10.02, 0.67, 51.09], [-0.57, 9.88, 49.77], [-0.56, 1.99, 48.43], [-0.56, 9.88, 45.69], [-0.56, 1.99, 44.33], [-1.92, 0.67, 43.02], [-10.02, 0.67, 43.02], [-0.56, 9.88, 41.7], [-0.56, 1.99, 40.34], [-0.56, 9.88, 37.6], [-0.57, 1.99, 36.26], [-1.92, 0.67, 34.94], [-10.02, 0.67, 34.94], [-0.57, 9.89, 33.64], [-0.57, 1.99, 32.23], [-0.57, 4.62, 53.79], [-0.57, 7.25, 52.39], [-1.92, 5.94, 51.09], [-10.02, 5.93, 51.09], [-0.57, 4.62, 49.77], [-0.56, 7.25, 48.43], [-0.56, 4.62, 45.69], [-0.56, 7.25, 44.33], [-1.92, 5.93, 43.02], [-10.02, 5.93, 43.02], [-0.56, 4.62, 41.7], [-0.56, 7.25, 40.34], [-0.56, 4.62, 37.6], [-0.57, 7.25, 36.25], [-1.92, 5.94, 34.95], [-10.02, 5.94, 34.95], [-0.57, 4.62, 33.65], [-0.56, 7.28, 32.29], [-8.67, 7.25, 53.79], [-8.67, 9.88, 52.39], [-10.02, 8.56, 51.09], [-7.32, 8.56, 51.09], [-8.67, 7.25, 49.77], [-8.67, 9.88, 48.43], [-8.67, 7.25, 45.69], [-8.67, 9.88, 44.33], [-10.02, 8.56, 43.02], [-7.31, 8.56, 43.02], [-8.67, 7.25, 41.7], [-8.67, 9.88, 40.34], [-8.67, 7.25, 37.6], [-8.67, 9.88, 36.26], [-10.02, 8.57, 34.95], [-7.32, 8.57, 34.94], [-8.67, 7.26, 33.64], [-8.67, 9.88, 32.21], [-5.97, 9.88, 53.79], [-5.97, 1.99, 52.39], [-7.32, 0.68, 51.09], [-4.62, 0.67, 51.09], [-5.97, 9.88, 49.77], [-5.96, 1.99, 48.43], [-5.97, 9.88, 45.69], [-5.97, 1.99, 44.33], [-7.32, 0.67, 43.02], [-4.61, 0.67, 43.02], [-5.97, 9.88, 41.7], [-5.96, 1.99, 40.34], [-5.97, 9.88, 37.6], [-5.97, 1.99, 36.25], [-7.32, 0.67, 34.94], [-4.62, 0.67, 34.93], [-5.97, 9.89, 33.62], [-5.97, 2.0, 32.22], [-8.67, 1.99, 53.79], [-8.67, 4.62, 52.39], [-10.02, 3.31, 51.09], [-7.32, 3.3, 51.09], [-8.67, 1.99, 49.77], [-8.67, 4.62, 48.43], [-8.67, 1.99, 45.69], [-8.67, 4.62, 44.33], [-10.02, 3.3, 43.02], [-7.31, 3.3, 43.02], [-8.67, 1.99, 41.7], [-8.67, 4.62, 40.34], [-8.67, 1.99, 37.6], [-8.67, 4.62, 36.25], [-10.03, 3.29, 34.96], [-7.32, 3.29, 34.95], [-8.67, 1.98, 33.64], [-8.69, 4.6, 32.33], [-5.97, 4.62, 53.79], [-5.97, 7.25, 52.39], [-7.32, 5.94, 51.09], [-4.62, 5.93, 51.09], [-5.97, 4.62, 49.77], [-5.96, 7.25, 48.43], [-5.97, 4.62, 45.69], [-5.97, 7.25, 44.33], [-7.32, 5.93, 43.02], [-4.61, 5.93, 43.02], [-5.97, 4.62, 41.7], [-5.96, 7.25, 40.34], [-5.97, 4.62, 37.6], [-5.97, 7.25, 36.25], [-7.32, 5.93, 34.94], [-4.62, 5.94, 34.94], [-5.97, 4.62, 33.64], [-5.98, 7.25, 32.24], [-3.27, 7.25, 53.79], [-3.27, 9.88, 52.39], [-4.62, 8.56, 51.09], [-1.92, 8.56, 51.09], [-3.27, 7.25, 49.77], [-3.26, 9.88, 48.43], [-3.26, 7.25, 45.69], [-3.26, 9.88, 44.33], [-4.62, 8.56, 43.02], [-1.91, 8.56, 43.02], [-3.26, 7.25, 41.7], [-3.26, 9.88, 40.34], [-3.26, 7.25, 37.6], [-3.27, 9.88, 36.26], [-4.62, 8.57, 34.94], [-1.92, 8.57, 34.94], [-3.27, 7.26, 33.64], [-3.27, 9.87, 32.21], [-3.27, 1.99, 53.79], [-3.27, 4.62, 52.39], [-4.62, 3.31, 51.09], [-1.92, 3.3, 51.09], [-3.27, 1.99, 49.77], [-3.26, 4.62, 48.43], [-3.26, 1.99, 45.69], [-3.26, 4.62, 44.33], [-4.62, 3.3, 43.02], [-1.91, 3.3, 43.02], [-3.26, 1.99, 41.7], [-3.26, 4.62, 40.34], [-3.26, 1.99, 37.6], [-3.27, 4.62, 36.25], [-4.62, 3.3, 34.94], [-1.92, 3.3, 34.95], [-3.27, 1.98, 33.63], [-3.24, 4.62, 32.28]], "relaxed_positions_A": [[-4.5, 0.47, 6.69], [-6.3, 1.48, 7.96], [-4.5, 8.92, 7.98], [-6.31, 3.92, 8.45], [-6.3, 9.25, 9.57], [-4.5, 3.63, 10.03], [-6.3, 6.89, 10.16], [-4.5, 1.26, 10.76], [-4.5, 6.58, 11.75], [-6.3, 1.61, 12.35], [-4.5, 8.92, 12.46], [-6.3, 3.96, 13.0], [-6.3, 9.22, 14.05], [-4.5, 3.66, 14.6], [-6.3, 6.85, 14.66], [-4.5, 1.3, 15.21], [-4.5, 6.56, 16.26], [-6.3, 1.59, 16.8], [-4.5, 8.92, 16.87], [-6.3, 3.96, 17.41], [-6.3, 9.22, 18.46], [-4.5, 3.66, 19.01], [-6.3, 6.85, 19.07], [-4.5, 1.3, 19.62], [-4.5, 6.56, 20.67], [-6.3, 1.59, 21.21], [-4.5, 8.92, 21.27], [-6.3, 3.96, 21.82], [-6.3, 9.22, 22.87], [-4.5, 3.66, 23.42], [-6.3, 6.86, 23.52], [-4.51, 1.31, 24.12], [-4.5, 6.51, 25.09], [-6.31, 1.61, 25.72], [-4.48, 8.92, 25.78], [-6.31, 3.98, 26.28], [-6.3, 9.18, 27.35], [-4.5, 3.67, 27.88], [-6.3, 6.73, 27.69], [-4.55, 5.77, 29.06], [-0.89, 0.47, 6.69], [-2.69, 1.48, 7.96], [-0.9, 8.92, 7.98], [-2.7, 3.92, 8.45], [-2.7, 9.25, 9.57], [-0.9, 3.63, 10.03], [-2.7, 6.89, 10.16], [-0.89, 1.26, 10.76], [-0.9, 6.58, 11.75], [-2.69, 1.61, 12.35], [-0.9, 8.92, 12.46], [-2.7, 3.96, 13.0], [-2.7, 9.22, 14.05], [-0.9, 3.66, 14.6], [-2.7, 6.85, 14.66], [-0.9, 1.3, 15.21], [-0.9, 6.56, 16.26], [-2.7, 1.59, 16.8], [-0.9, 8.92, 16.87], [-2.7, 3.96, 17.41], [-2.7, 9.22, 18.46], [-0.9, 3.66, 19.01], [-2.7, 6.85, 19.07], [-0.9, 1.3, 19.62], [-0.9, 6.56, 20.67], [-2.7, 1.59, 21.21], [-0.9, 8.92, 21.27], [-2.7, 3.96, 21.82], [-2.7, 9.22, 22.87], [-0.9, 3.67, 23.42], [-2.7, 6.86, 23.51], [-0.9, 1.32, 24.12], [-0.9, 6.51, 25.09], [-2.71, 1.62, 25.72], [-0.9, 8.91, 25.8], [-2.71, 3.99, 26.26], [-2.7, 9.15, 27.39], [-0.9, 3.63, 27.84], [-2.69, 6.7, 27.83], [-0.89, 5.69, 29.09], [-8.1, 0.47, 6.69], [-9.9, 1.48, 7.96], [-8.1, 8.92, 7.98], [-9.91, 3.92, 8.45], [-9.9, 9.25, 9.57], [-8.11, 3.63, 10.03], [-9.9, 6.89, 10.16], [-8.1, 1.26, 10.76], [-8.1, 6.58, 11.75], [-9.9, 1.61, 12.35], [-8.1, 8.92, 12.46], [-9.91, 3.96, 13.0], [-9.91, 9.22, 14.05], [-8.1, 3.66, 14.6], [-9.91, 6.85, 14.66], [-8.1, 1.3, 15.21], [-8.1, 6.56, 16.26], [-9.91, 1.59, 16.8], [-8.1, 8.92, 16.87], [-9.91, 3.96, 17.41], [-9.91, 9.22, 18.46], [-8.1, 3.66, 19.01], [-9.91, 6.85, 19.07], [-8.1, 1.3, 19.62], [-8.1, 6.56, 20.67], [-9.91, 1.59, 21.21], [-8.1, 8.92, 21.27], [-9.91, 3.96, 21.82], [-9.91, 9.22, 22.87], [-8.1, 3.66, 23.42], [-9.91, 6.86, 23.51], [-8.1, 1.31, 24.12], [-8.11, 6.51, 25.1], [-9.89, 1.62, 25.72], [-8.12, 8.92, 25.78], [-9.89, 3.98, 26.27], [-9.91, 9.16, 27.38], [-8.1, 3.69, 27.91], [-9.92, 6.71, 27.78], [-8.07, 5.83, 29.05], [-0.57, 9.88, 53.78], [-0.57, 1.99, 52.39], [-1.92, 0.68, 51.08], [-10.03, 0.67, 51.08], [-0.57, 9.88, 49.76], [-0.56, 1.99, 48.42], [-0.57, 9.88, 45.68], [-0.57, 1.99, 44.32], [-1.92, 0.67, 43.01], [-10.02, 0.67, 43.01], [-0.57, 9.88, 41.69], [-0.56, 1.99, 40.33], [-0.57, 9.88, 37.59], [-0.57, 1.99, 36.25], [-1.92, 0.67, 34.93], [-10.02, 0.67, 34.94], [-0.57, 9.89, 33.63], [-0.57, 1.99, 32.24], [-0.57, 4.62, 53.78], [-0.57, 7.25, 52.39], [-1.92, 5.94, 51.08], [-10.03, 5.93, 51.08], [-0.57, 4.62, 49.76], [-0.56, 7.25, 48.42], [-0.57, 4.62, 45.68], [-0.57, 7.25, 44.32], [-1.92, 5.93, 43.01], [-10.02, 5.93, 43.01], [-0.57, 4.62, 41.69], [-0.56, 7.25, 40.33], [-0.57, 4.62, 37.59], [-0.57, 7.25, 36.24], [-1.92, 5.94, 34.94], [-10.03, 5.94, 34.94], [-0.57, 4.61, 33.64], [-0.56, 7.28, 32.29], [-8.67, 7.25, 53.78], [-8.67, 9.88, 52.39], [-10.03, 8.57, 51.08], [-7.33, 8.56, 51.08], [-8.68, 7.25, 49.76], [-8.67, 9.88, 48.42], [-8.67, 7.25, 45.68], [-8.67, 9.88, 44.32], [-10.02, 8.56, 43.01], [-7.32, 8.56, 43.01], [-8.67, 7.25, 41.69], [-8.67, 9.88, 40.33], [-8.67, 7.25, 37.59], [-8.67, 9.88, 36.25], [-10.02, 8.57, 34.94], [-7.32, 8.57, 34.93], [-8.67, 7.26, 33.64], [-8.67, 9.87, 32.22], [-5.97, 9.88, 53.78], [-5.97, 1.99, 52.39], [-7.32, 0.68, 51.08], [-4.62, 0.67, 51.08], [-5.98, 9.88, 49.76], [-5.97, 1.99, 48.42], [-5.97, 9.88, 45.68], [-5.97, 1.99, 44.32], [-7.32, 0.67, 43.01], [-4.62, 0.67, 43.01], [-5.97, 9.88, 41.69], [-5.97, 1.99, 40.33], [-5.97, 9.88, 37.59], [-5.97, 1.99, 36.24], [-7.32, 0.67, 34.93], [-4.62, 0.67, 34.93], [-5.97, 9.89, 33.62], [-5.97, 2.0, 32.23], [-8.67, 1.99, 53.78], [-8.67, 4.62, 52.39], [-10.03, 3.31, 51.08], [-7.33, 3.3, 51.08], [-8.68, 1.99, 49.76], [-8.67, 4.62, 48.42], [-8.67, 1.99, 45.68], [-8.67, 4.62, 44.32], [-10.02, 3.3, 43.01], [-7.32, 3.3, 43.01], [-8.67, 1.99, 41.69], [-8.67, 4.62, 40.33], [-8.67, 1.99, 37.59], [-8.67, 4.62, 36.23], [-10.03, 3.29, 34.95], [-7.32, 3.3, 34.94], [-8.67, 1.98, 33.63], [-8.7, 4.6, 32.32], [-5.97, 4.62, 53.78], [-5.97, 7.25, 52.39], [-7.32, 5.94, 51.08], [-4.62, 5.93, 51.08], [-5.98, 4.62, 49.76], [-5.97, 7.25, 48.42], [-5.97, 4.62, 45.68], [-5.97, 7.25, 44.32], [-7.32, 5.93, 43.01], [-4.62, 5.93, 43.01], [-5.97, 4.62, 41.69], [-5.97, 7.25, 40.33], [-5.97, 4.62, 37.59], [-5.97, 7.25, 36.24], [-7.32, 5.93, 34.94], [-4.62, 5.93, 34.94], [-5.97, 4.61, 33.63], [-5.98, 7.25, 32.26], [-3.27, 7.25, 53.78], [-3.27, 9.88, 52.39], [-4.62, 8.57, 51.08], [-1.92, 8.56, 51.08], [-3.27, 7.25, 49.76], [-3.27, 9.88, 48.42], [-3.27, 7.25, 45.68], [-3.27, 9.88, 44.32], [-4.62, 8.56, 43.01], [-1.92, 8.56, 43.01], [-3.27, 7.25, 41.69], [-3.27, 9.88, 40.33], [-3.27, 7.25, 37.59], [-3.27, 9.88, 36.24], [-4.62, 8.57, 34.93], [-1.92, 8.57, 34.94], [-3.27, 7.26, 33.64], [-3.27, 9.87, 32.22], [-3.27, 1.99, 53.78], [-3.27, 4.62, 52.39], [-4.62, 3.31, 51.08], [-1.92, 3.3, 51.08], [-3.27, 1.99, 49.76], [-3.27, 4.62, 48.42], [-3.27, 1.99, 45.68], [-3.27, 4.62, 44.32], [-4.62, 3.3, 43.01], [-1.92, 3.3, 43.01], [-3.27, 1.99, 41.69], [-3.27, 4.62, 40.33], [-3.27, 1.99, 37.59], [-3.27, 4.62, 36.24], [-4.62, 3.3, 34.93], [-1.92, 3.3, 34.94], [-3.27, 1.98, 33.62], [-3.25, 4.62, 32.28]], "largest_force_eV_per_A": 0.068}, "run_times": ["structure search with the learned potential PET-MAD and D3 (264 atoms): 521 s on 16 vCPUs (AMD EPYC).", "r²SCAN+rVV10 potentials and edges of a bulk crystal in our DFT code, 2 runs (6 to 8 atoms): 5 to 6 s each on 16 vCPUs (AMD EPYC, Intel Xeon).", "HSE06 band edges of a bulk crystal in our DFT code, 2 runs (6 to 8 atoms): 5 to 6 s each on 16 vCPUs (AMD EPYC).", "r²SCAN+rVV10 relaxation of a slab in our DFT code, 3 runs (120 to 264 atoms): 98 to 437 s each on 16 vCPUs (AMD EPYC, Intel Xeon).", "r²SCAN+rVV10 single point of a slab in our DFT code, 3 runs (120 to 264 atoms): 145 to 464 s each on 16 vCPUs (Intel Xeon)."]}